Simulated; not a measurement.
{"material": "F-43m BP(111)B on Pmc2₁ InGaN₂(010) [wurtzite (10-10)]", "family": "junctions of semiconductors and insulators", "design": {"substrate": "InGaN2", "film": "BP", "fit": 1}, "method": "One abrupt interface between two stoichiometric slabs in vacuum, at 0 K, with the film strained to the substrate. Indices are on the axes of each space group's standard setting. Each crystal was relaxed beforehand in r²SCAN+rVV10 in VASP. The learned potential PET-MAD ranked its faces and endings, and with D3 chose the arrangement, and but for magnetic metals and some other magnets set the film's thinning and inner displacements and each slab's far face, which DFT holds as they are. r²SCAN+rVV10 in our DFT code (PAW, 480 eV, dipole correction) relaxed up to 6 Å on each side of the interface, and the same atoms of each slab alone, for up to three pairs of endings. The values are those of the pair with the highest work of separation less the cost of its two cuts, which is the potential's less what the bare slabs gain in DFT. Band edges are those of the unstrained bulk crystals in HSE06, plus any spin–orbit shift from r²SCAN in VASP, lined up by the atoms' potentials in each slab's middle, and followed to the interface along any field there.", "check_against_measurements": {"summary": "The valence offsets were compared with published measurements on 103 pairs, whatever face was measured, and the conduction offsets on 40, many of them derived from measured gaps. They were 0.91 and 0.93 eV off (root mean square). Half of the valence offsets were within 0.38 eV, but 19 missed by over 1 eV, and the worst by 3.9 eV. Sorted afterwards, those with a face that is said to be made neutral by a partly filled plane, or with a warning of a field, did no better than predicting no change, and those with a gap of over 6 eV were about 1.2 eV off. The work and the dipole are unchecked. About a fifth of the library was added after this comparison: most of its magnets, ordered alloys and semimetals, every crystal of over 24 atoms, and those with Pr, Nd or a noble gas.", "properties": {"valence offset": {"bar": "missed, with a mean error in a change of 0.92 eV, against a bar of 0.35 and 1.76 for predicting no change", "least_change_taken_as_resolved": "0.95 eV"}, "conduction offset": {"bar": "missed, with a mean error in a change of 0.70 eV, against a bar of 0.35 and 1.42 for predicting no change", "least_change_taken_as_resolved": "0.95 eV"}}}, "known_limit": "Our DFT code often warns that a k-mesh, which is shifted off Γ, lacks the crystal's symmetry. For 107 bulk crystals with that warning, the HSE06 gaps were within 0.1 eV of VASP's. Its effect on the slabs is untested.", "warnings": ["Under this face, InGaN₂'s ordered cell has planes with unlike shares of In and Ga, where a random alloy's are alike. So its bare levels and the values belong to this ordering and ending, and needn't be the alloy's.", "InGaN₂ is a small ordered cell, which stands for a crystal whose mixed atoms are usually disordered. Its gap and band edges may differ from a random one's by a few tenths of an eV.", "Nothing tests how far the two crystals would react in time, or whether this interface could be grown. Other faces, endings or oxygen contents can give very different values."], "caution": "Some of these results are doubtful; see the notes after them.", "substrate": {"formula": "InGaN2", "space_group": "Pmc2_1", "lattice_lengths_A": [3.341, 5.848, 5.45], "face": "(010)", "cells_in_the_ending": 1, "outer_planes_before_relaxing": "InN, GaN at 1.0 Å, GaN at 2.8 Å", "on_the_relaxed_bare_face": "each element's outermost atom lies at a depth of 0.0 Å for N, 0.2 Å for In and 0.8 Å for Ga", "hse06_gap_eV": 1.59, "r2scan_rvv10_gap_without_spin_orbit_coupling_eV": 0.82, "spin_orbit_coupling_included": true, "bare_ionisation_energy_eV": 5.82, "bare_electron_affinity_eV": 4.23}, "film": {"formula": "BP", "space_group": "F-43m", "lattice_lengths_A": [4.527, 4.527, 4.527], "face": "(111)B", "cells_in_the_ending": 4, "outer_planes_before_relaxing": "B, P₄ at 2.0 Å, B₄ at 2.6 Å", "on_the_relaxed_bare_face": "each element's outermost atom lies at a depth of 0.0 Å for B and 0.6 Å for P", "note": "The lattice lengths are the unstrained crystal's, and the bare levels the strained film's.", "hse06_gap_eV": 1.95, "r2scan_rvv10_gap_without_spin_orbit_coupling_eV": 1.38, "spin_orbit_coupling_included": false, "bare_ionisation_energy_eV": 5.82, "bare_electron_affinity_eV": 3.87}, "fit": "4 cells of BP(111)B on 2 of InGaN₂(010), with [1-10] along [10-1], in 36.4 Å² and 136 atoms; the film is strained by +4.4% and −1.7% in the plane and −0.2% along its normal", "values": {"valence_offset_eV": 0.7, "conduction_offset_eV": 1.05, "work_of_separation_J_per_m2": 2.86, "shortest_distance_across_A": 1.36, "interface_dipole_eV": 0.69, "alignment": "staggered (type II), with the lower conduction edge in InGaN₂ and the higher valence edge in BP"}, "standard_errors": {"work_of_separation_J_per_m2": 0.01, "valence_offset_eV": 0.18, "conduction_offset_eV": 0.18, "interface_dipole_eV": 0.19, "shortest_distance_across_A": 0.05}, "definitions": {"valence_offset_eV": "The film's valence edge less the substrate's.", "conduction_offset_eV": "The film's conduction edge less the substrate's.", "work_of_separation_J_per_m2": "The energy to part the interface into two relaxed slabs, with the film still strained.", "shortest_distance_across_A": "The shortest distance between an atom of the substrate and one of the film.", "interface_dipole_eV": "How far joining raises the film's levels against the substrate's, from where a common vacuum level puts them.", "standard_errors": "Rough allowances for tied endings, a field in a slab, charge in r²SCAN's bands or a semimetal's gap on the k-mesh. They aren't statistical, and leave out the method's own error."}, "search": ["the learned potential PET-MAD, with D3's dispersion, relaxed 64 placings of 4 pairs of endings, and has a work of separation of 2.83 J/m² for this one", "InGaN₂ ends, before relaxing and in one cell of its face, in InN, GaN at 1.0 Å, GaN at 2.8 Å", "BP(111)B is made neutral by a partly filled outer plane, and ends, before relaxing and in 4 cells of its face, in B, P₄ at 2.0 Å, B₄ at 2.6 Å", "InGaN₂'s indices are on its ordered cell's axes, and its (010) is the (10-10) face of its parent wurtzite"], "other_endings": ["in the same DFT with InGaN₂ ending in GaN, InN at 1.0 Å, which ranks 0.03 J/m² behind: valence offset +1.05 eV, conduction offset +1.41 eV, dipole +0.31 eV and work of separation 2.88 J/m², with a bare ionisation energy of 6.56 eV for InGaN₂ and B–N nearest across (its joined cell's furthest atom, of In, moved 0.80 Å; less sure, for a field in a slab, charge in r²SCAN's own bands, states deep in a bare slab's gap and a rearranged bare slab)", "in the same DFT with BP ending in P₃, B₄ at 0.7 Å, P₄ at 2.6 Å, which ranks 0.82 J/m² behind: valence offset +0.83 eV, conduction offset +1.18 eV, dipole +1.53 eV and work of separation 2.05 J/m², with a bare ionisation energy of 6.53 eV for BP and P–N nearest across (its joined cell's furthest atom, of In, moved 0.30 Å; less sure, for a field in a slab and states deep in a bare slab's gap)", "another pair of endings ties with the first, in this ranking or in the potential's alone, so its values could have come first"], "bonding": "shortest distance across 1.36 Å (B–N, the film's atom first); contacts within 1.17 times their covalent radii and 0.7 Å of both atoms' shortest: B–N 2.7 per nm² at 1.36 Å, P–In 5.5 per nm² at 2.57–2.62 Å", "structure": {"cell_A": [[3.341, 5.45, 0.0], [-3.341, 5.45, 0.0], [0.0, 0.0, 60.48]], "symbols": "In N Ga N N Ga N In In N Ga N N Ga N In In N Ga N N Ga N In In N Ga N N Ga N In In N Ga N N Ga N In In N Ga N N Ga N In In N Ga N N Ga N In In N Ga N N Ga N In B B B P P P P B B B B P P P P B B B B P P P P B B B B P P P P B B B B P P P P B B B B P P P P B B B B P P P P B B B B P P P P B B B B P P P P B", "substrate_atoms": 64, "positions_from_the_learned_potential_A": [[-0.0, 5.25, 7.92], [0.0, 3.22, 7.69], [-1.67, 8.16, 8.53], [-1.67, 6.23, 8.73], [1.67, 3.5, 10.38], [1.67, 5.43, 10.56], [0.0, 0.57, 11.41], [0.0, 2.74, 11.45], [-0.0, 5.45, 13.49], [-0.0, 3.28, 13.56], [-1.67, 8.17, 14.46], [-1.67, 6.22, 14.56], [1.67, 3.5, 16.24], [1.67, 5.44, 16.34], [-0.0, 0.55, 17.25], [-0.0, 2.72, 17.31], [-0.0, 5.45, 19.34], [-0.0, 3.28, 19.4], [-1.67, 8.17, 20.31], [-1.67, 6.22, 20.41], [1.67, 3.5, 22.09], [1.67, 5.44, 22.19], [-0.0, 0.55, 23.1], [-0.0, 2.72, 23.16], [-0.0, 5.42, 25.15], [0.0, 3.26, 25.26], [-1.66, 8.16, 26.17], [-1.65, 6.22, 26.21], [1.62, 3.48, 27.96], [1.68, 5.46, 27.97], [0.0, 0.39, 28.87], [0.0, 2.55, 29.05], [-0.0, 10.7, 7.92], [0.0, 8.67, 7.69], [1.67, 8.16, 8.53], [1.67, 6.23, 8.73], [-1.67, 3.5, 10.38], [-1.67, 5.43, 10.56], [0.0, 6.02, 11.41], [0.0, 8.19, 11.45], [0.0, 10.9, 13.49], [-0.0, 8.73, 13.56], [1.67, 8.17, 14.46], [1.67, 6.22, 14.56], [-1.67, 3.5, 16.24], [-1.67, 5.44, 16.34], [-0.0, 6.0, 17.25], [0.0, 8.17, 17.31], [0.0, 10.9, 19.34], [-0.0, 8.73, 19.4], [1.67, 8.17, 20.31], [1.67, 6.22, 20.41], [-1.67, 3.5, 22.09], [-1.67, 5.44, 22.19], [-0.0, 6.0, 23.1], [0.0, 8.17, 23.16], [-0.0, 0.01, 25.17], [0.0, 8.74, 25.26], [1.66, 8.16, 26.17], [1.65, 6.22, 26.21], [-1.61, 3.48, 27.96], [-1.68, 5.46, 27.97], [0.0, 6.0, 28.88], [0.0, 8.74, 29.18], [-0.01, 8.35, 52.78], [-1.62, 5.71, 52.78], [1.61, 5.71, 52.79], [-0.01, 4.71, 52.59], [1.69, 7.57, 52.62], [-1.7, 7.57, 52.62], [-0.01, 10.25, 52.56], [1.67, 7.52, 50.57], [0.0, 4.77, 50.57], [-0.0, 10.24, 50.52], [-1.67, 7.52, 50.57], [1.67, 3.9, 49.91], [-0.0, 1.19, 49.92], [0.0, 6.62, 49.93], [-1.67, 3.9, 49.91], [0.0, 1.19, 47.96], [1.67, 3.91, 47.96], [-1.67, 3.91, 47.96], [0.0, 6.64, 47.96], [0.0, 8.48, 47.31], [-1.67, 5.75, 47.31], [1.67, 5.75, 47.31], [0.0, 3.03, 47.31], [-1.67, 5.73, 45.35], [0.0, 8.46, 45.35], [0.0, 3.01, 45.35], [1.67, 5.73, 45.35], [1.67, 7.57, 44.7], [0.0, 4.84, 44.7], [0.0, 10.29, 44.7], [-1.67, 7.57, 44.7], [0.0, 4.82, 42.74], [1.67, 7.55, 42.74], [-1.67, 7.55, 42.74], [0.0, 10.27, 42.74], [0.0, 1.21, 42.1], [1.67, 3.93, 42.1], [-1.67, 3.93, 42.1], [0.0, 6.66, 42.1], [1.67, 3.91, 40.13], [0.0, 1.19, 40.13], [0.0, 6.64, 40.13], [-1.67, 3.91, 40.13], [-1.67, 5.75, 39.49], [0.0, 8.48, 39.49], [0.0, 3.03, 39.49], [1.67, 5.75, 39.49], [0.0, 8.46, 37.53], [-1.67, 5.73, 37.53], [1.67, 5.73, 37.53], [0.0, 3.01, 37.53], [0.0, 4.84, 36.88], [1.67, 7.57, 36.88], [-1.67, 7.57, 36.88], [0.0, 10.29, 36.88], [1.69, 7.58, 34.92], [0.0, 4.87, 34.93], [0.0, 10.3, 34.9], [-1.68, 7.58, 34.92], [1.66, 3.97, 34.27], [0.0, 1.22, 34.21], [0.0, 6.73, 34.36], [-1.65, 3.97, 34.27], [0.01, 1.24, 32.18], [1.63, 3.99, 32.3], [-1.62, 3.99, 32.3], [0.01, 6.77, 32.47], [0.01, 8.59, 31.72], [-1.51, 5.82, 31.64], [1.53, 5.82, 31.64], [0.01, 3.07, 31.61], [0.0, 5.83, 30.22]], "relaxed_positions_A": [[-0.0, 5.25, 7.92], [0.0, 3.22, 7.69], [-1.67, 8.16, 8.53], [-1.67, 6.23, 8.73], [1.67, 3.5, 10.38], [1.67, 5.43, 10.56], [0.0, 0.57, 11.41], [0.0, 2.74, 11.45], [0.0, 5.45, 13.49], [0.0, 3.28, 13.56], [-1.67, 8.17, 14.46], [-1.67, 6.22, 14.56], [1.67, 3.5, 16.24], [1.67, 5.44, 16.34], [0.0, 0.55, 17.25], [0.0, 2.72, 17.31], [0.0, 5.45, 19.34], [0.0, 3.28, 19.4], [-1.67, 8.17, 20.31], [-1.67, 6.22, 20.41], [1.67, 3.5, 22.09], [1.67, 5.44, 22.19], [0.0, 0.55, 23.1], [0.0, 2.72, 23.16], [0.0, 5.43, 25.17], [0.0, 3.26, 25.26], [-1.66, 8.16, 26.17], [-1.65, 6.22, 26.22], [1.63, 3.5, 27.96], [1.72, 5.46, 27.99], [0.0, 0.46, 28.89], [0.0, 2.6, 29.05], [-0.0, 10.7, 7.92], [0.0, 8.67, 7.69], [1.67, 8.16, 8.53], [1.67, 6.23, 8.73], [-1.67, 3.5, 10.38], [-1.67, 5.43, 10.56], [0.0, 6.02, 11.41], [0.0, 8.19, 11.45], [0.0, 10.9, 13.49], [0.0, 8.73, 13.56], [1.67, 8.17, 14.46], [1.67, 6.22, 14.56], [-1.67, 3.5, 16.24], [-1.67, 5.44, 16.34], [0.0, 6.0, 17.25], [0.0, 8.17, 17.31], [0.0, 10.9, 19.34], [0.0, 8.73, 19.4], [1.67, 8.17, 20.31], [1.67, 6.22, 20.41], [-1.67, 3.5, 22.09], [-1.67, 5.44, 22.19], [0.0, 6.0, 23.1], [0.0, 8.17, 23.16], [0.0, 0.01, 25.18], [0.0, 8.74, 25.26], [1.66, 8.16, 26.17], [1.66, 6.22, 26.22], [-1.63, 3.5, 27.96], [-1.71, 5.46, 27.99], [0.0, 6.04, 28.88], [0.0, 8.53, 29.14], [-0.01, 8.36, 52.8], [-1.62, 5.72, 52.81], [1.61, 5.72, 52.81], [-0.0, 4.71, 52.62], [1.69, 7.58, 52.64], [-1.7, 7.58, 52.64], [-0.0, 10.26, 52.58], [1.67, 7.53, 50.59], [0.0, 4.78, 50.59], [0.0, 10.25, 50.54], [-1.67, 7.53, 50.59], [1.67, 3.91, 49.94], [0.0, 1.2, 49.95], [0.0, 6.63, 49.95], [-1.67, 3.91, 49.94], [0.0, 1.2, 47.98], [1.67, 3.92, 47.98], [-1.67, 3.92, 47.98], [0.0, 6.65, 47.98], [0.0, 8.48, 47.34], [-1.67, 5.76, 47.34], [1.67, 5.76, 47.34], [0.0, 3.04, 47.34], [-1.67, 5.74, 45.37], [0.0, 8.47, 45.37], [0.0, 3.02, 45.37], [1.67, 5.74, 45.37], [1.67, 7.58, 44.73], [0.0, 4.85, 44.73], [0.0, 10.3, 44.73], [-1.67, 7.58, 44.73], [0.0, 4.83, 42.76], [1.67, 7.56, 42.76], [-1.67, 7.56, 42.76], [0.0, 10.28, 42.76], [0.0, 1.22, 42.12], [1.67, 3.94, 42.12], [-1.67, 3.94, 42.12], [0.0, 6.67, 42.12], [1.67, 3.92, 40.16], [0.0, 1.2, 40.16], [0.0, 6.65, 40.16], [-1.67, 3.92, 40.16], [-1.67, 5.76, 39.51], [0.0, 8.48, 39.51], [0.0, 3.04, 39.51], [1.67, 5.76, 39.51], [0.0, 8.47, 37.55], [-1.67, 5.74, 37.55], [1.67, 5.74, 37.55], [0.0, 3.02, 37.55], [0.0, 4.85, 36.9], [1.67, 7.58, 36.9], [-1.67, 7.58, 36.9], [0.0, 10.3, 36.9], [1.69, 7.59, 34.94], [0.0, 4.87, 34.95], [0.0, 10.3, 34.93], [-1.68, 7.59, 34.94], [1.66, 3.97, 34.29], [0.0, 1.22, 34.23], [0.0, 6.73, 34.37], [-1.65, 3.97, 34.29], [0.0, 1.23, 32.19], [1.63, 3.98, 32.32], [-1.63, 3.98, 32.32], [0.0, 6.78, 32.48], [0.0, 8.58, 31.71], [-1.52, 5.82, 31.66], [1.52, 5.82, 31.66], [0.0, 3.06, 31.62], [0.0, 5.81, 30.22]], "largest_force_eV_per_A": 0.024}, "notes_on_the_results": {"warnings": ["Alone, the slab of BP has states deep in its gap, as a face that isn't fully reconstructed does. Its bare levels, the dipole and the work may therefore be far from a real surface's, and so may the line-up where the crystals hardly bond.", "The joined cell has rearranged, moving an atom of B in BP by 1.7 Å, and another search could end elsewhere.", "Alone, the slab of BP has rearranged, moving an atom of B by 2.1 Å. Its bare levels are that slab's, and the work is measured against it."]}, "run_times": ["structure search with the learned potential PET-MAD and D3 (136 atoms): 477 s on 16 vCPUs (AMD EPYC).", "r²SCAN+rVV10 potentials and edges of a bulk crystal in our DFT code, 2 runs (2 to 8 atoms): 4 to 6 s each on 16 vCPUs (AMD EPYC, Intel Xeon).", "HSE06 band edges of a bulk crystal in our DFT code, 2 runs (2 to 8 atoms): 7 to 22 s each on 16 vCPUs (AMD EPYC, Intel Xeon).", "r²SCAN+rVV10 relaxation of a slab in our DFT code, 7 runs (64 to 136 atoms): 52 to 644 s each on 16 vCPUs (AMD EPYC, Intel Xeon).", "r²SCAN+rVV10 single point of a slab in our DFT code, 7 runs (64 to 136 atoms): 19 to 185 s each on 16 vCPUs (AMD EPYC, Intel Xeon)."]}